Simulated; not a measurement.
{"material": "Fm-3m LiI(100) on Ia-3 Gd₂O₃(110)", "family": "junctions of semiconductors and insulators", "design": {"substrate": "Gd2O3", "film": "LiI", "fit": 1}, "method": "One abrupt interface between two stoichiometric slabs in vacuum, at 0 K, with the film strained to the substrate. Indices are on the axes of each space group's standard setting. Each crystal was relaxed beforehand in r²SCAN+rVV10 in VASP. The learned potential PET-MAD ranked its faces and endings, and with D3 chose the arrangement, and but for magnetic metals and some other magnets set the film's thinning and inner displacements and each slab's far face, which DFT holds as they are. r²SCAN+rVV10 in our DFT code (PAW, 480 eV, dipole correction) relaxed up to 6 Å on each side of the interface, and the same atoms of each slab alone, for up to three pairs of endings. The values are those of the pair with the highest work of separation less the cost of its two cuts, which is the potential's less what the bare slabs gain in DFT. Band edges are those of the unstrained bulk crystals in HSE06, plus any spin–orbit shift from r²SCAN in VASP, lined up by the atoms' potentials in each slab's middle, and followed to the interface along any field there.", "check_against_measurements": {"summary": "The valence offsets were compared with published measurements on 103 pairs, whatever face was measured, and the conduction offsets on 40, many of them derived from measured gaps. They were 0.91 and 0.93 eV off (root mean square). Half of the valence offsets were within 0.38 eV, but 19 missed by over 1 eV, and the worst by 3.9 eV. Sorted afterwards, those with a face that is said to be made neutral by a partly filled plane, or with a warning of a field, did no better than predicting no change, and those with a gap of over 6 eV were about 1.2 eV off. The work and the dipole are unchecked. About a fifth of the library was added after this comparison: most of its magnets, ordered alloys and semimetals, every crystal of over 24 atoms, and those with Pr, Nd or a noble gas.", "properties": {"valence offset": {"bar": "missed, with a mean error in a change of 0.92 eV, against a bar of 0.35 and 1.76 for predicting no change", "least_change_taken_as_resolved": "0.95 eV"}, "conduction offset": {"bar": "missed, with a mean error in a change of 0.70 eV, against a bar of 0.35 and 1.42 for predicting no change", "least_change_taken_as_resolved": "0.95 eV"}}}, "known_limit": "Where our DFT code holds a lanthanide's 4f shell in the core, it uses pslibrary's PAW files with an added f projector. That projector was set by agreement with VASP, so a repeat in VASP isn't wholly independent. Our DFT code often warns that a k-mesh, which is shifted off Γ, lacks the crystal's symmetry. For 107 bulk crystals with that warning, the HSE06 gaps were within 0.1 eV of VASP's. Its effect on the slabs is untested.", "warnings": ["The 4f electrons of Gd are held in the core, as for a trivalent atom, by pslibrary's PAW files with an added f projector that was set by agreement with VASP.", "Only those faces of Gd₂O₃ that have small cells were tried, so it may have one of lower energy.", "Nothing tests how far the two crystals would react in time, or whether this interface could be grown. Other faces, endings or oxygen contents can give very different values."], "caution": "Some of these results are doubtful; see the notes after them.", "substrate": {"formula": "Gd2O3", "space_group": "Ia-3", "lattice_lengths_A": [10.717, 10.717, 10.717], "face": "(110)", "cells_in_the_ending": 1, "outer_planes_before_relaxing": "GdO₃, Gd₃O₂ at 0.4 Å, O at 0.6 Å, Gd₃O₃ at 2.1 Å", "on_the_relaxed_bare_face": "each element's outermost atom lies at a depth of 0.0 Å for O and 0.2 Å for Gd", "hse06_gap_eV": 5.39, "r2scan_rvv10_gap_without_spin_orbit_coupling_eV": 4.34, "spin_orbit_coupling_included": true, "bare_ionisation_energy_eV": 5.9, "bare_electron_affinity_eV": 0.5}, "film": {"formula": "LiI", "space_group": "Fm-3m", "lattice_lengths_A": [5.97, 5.97, 5.97], "face": "(100)", "cells_in_the_ending": 1, "outer_planes_before_relaxing": "LiI, LiI at 3.0 Å", "on_the_relaxed_bare_face": "each element's outermost atom lies at a depth of 0.0 Å for I and 0.3 Å for Li", "note": "The lattice lengths are the unstrained crystal's, and the bare levels the strained film's.", "hse06_gap_eV": 4.96, "r2scan_rvv10_gap_without_spin_orbit_coupling_eV": 4.96, "spin_orbit_coupling_included": true, "bare_ionisation_energy_eV": 6.14, "bare_electron_affinity_eV": 1.18}, "fit": "9 cells of LiI(100) on 2 of Gd₂O₃(110), with [01-3] along [1-1-1], in 162.4 Å² and 326 atoms; the film is strained by +3.6% and −2.3% in the plane and −0.1% along its normal", "values": {"valence_offset_eV": 1.07, "conduction_offset_eV": 0.64, "work_of_separation_J_per_m2": 0.85, "shortest_distance_across_A": 1.77, "interface_dipole_eV": 1.32, "alignment": "staggered (type II), with the lower conduction edge in Gd₂O₃ and the higher valence edge in LiI"}, "standard_errors": {}, "definitions": {"valence_offset_eV": "The film's valence edge less the substrate's.", "conduction_offset_eV": "The film's conduction edge less the substrate's.", "work_of_separation_J_per_m2": "The energy to part the interface into two relaxed slabs, with the film still strained.", "shortest_distance_across_A": "The shortest distance between an atom of the substrate and one of the film.", "interface_dipole_eV": "How far joining raises the film's levels against the substrate's, from where a common vacuum level puts them."}, "search": ["the learned potential PET-MAD, with D3's dispersion, relaxed 32 placings of 2 pairs of endings, and has a work of separation of 0.86 J/m² for this one", "Gd₂O₃ ends, before relaxing and in one cell of its face, in GdO₃, Gd₃O₂ at 0.4 Å, O at 0.6 Å, Gd₃O₃ at 2.1 Å", "LiI ends, before relaxing and in one cell of its face, in LiI, LiI at 3.0 Å", "the potential has no spin, and was given Y in place of Gd"], "other_endings": ["in the same DFT with Gd₂O₃ ending in Gd₃O₃, GdO₃ at 0.4 Å, GdO₃ at 1.9 Å, Gd₃O₂ at 2.2 Å, which ranks 0.04 J/m² behind: valence offset +0.91 eV, conduction offset +0.48 eV, dipole +1.36 eV and work of separation 0.81 J/m², with a bare ionisation energy of 5.69 eV for Gd₂O₃ and Li–O nearest across (its joined cell's furthest atom, of Li, moved 2.54 Å; less sure, for a rearranged joined cell and the start of a reaction or of mixing)"], "bonding": "shortest distance across 1.77 Å (Li–O, the film's atom first); contacts within 1.17 times their covalent radii and 0.7 Å of both atoms' shortest: Li–O 4.9 per nm² at 1.77–1.94 Å, I–Gd 7.4 per nm² at 3.16–3.77 Å", "structure": {"cell_A": [[9.281, 0.0, 0.0], [3.094, 17.5, 0.0], [0.0, 0.0, 51.2]], "symbols": "Gd O O O Gd Gd O O O Gd O Gd O O Gd Gd O O Gd O Gd O O O Gd Gd O O O Gd O Gd O O Gd Gd O O Gd O Gd O O O Gd Gd O O O Gd O Gd O O Gd Gd O O Gd O Gd O O O Gd Gd O O O Gd O Gd O O Gd Gd O O Gd O Gd O O O Gd Gd O O O Gd O Gd O O Gd Gd O O Gd O Gd O O O Gd Gd O O O Gd O Gd O O Gd Gd O O Gd O Gd O O O Gd Gd O O O Gd O Gd O O Gd Gd O O Gd O Gd O O O Gd Gd O O O Gd O Gd O O Gd Gd O O Gd O Gd O O O Gd Gd O O O Gd O Gd O O Gd Gd O O Gd O Gd O O O Gd Gd O O O Gd O Gd O O Gd Gd O O Gd O Li I Li I Li I Li I Li I Li I Li I Li I Li I Li I Li I Li I Li I Li I Li I Li I Li I Li I Li I Li I Li I Li I Li I Li I Li I Li I Li I Li I Li I Li I Li I Li I Li I Li I Li I Li I Li I Li I Li I Li I Li I Li I Li I Li I Li I Li I Li I Li I Li I Li I Li I Li I Li I Li I Li I Li I Li I Li I Li I Li I Li I Li I Li I", "substrate_atoms": 200, "positions_from_the_learned_potential_A": [[1.77, 5.19, 6.74], [5.5, 8.12, 6.71], [5.23, 0.87, 6.67], [3.97, 5.2, 6.79], [4.45, 2.97, 6.93], [7.5, 7.34, 6.94], [6.57, 3.3, 7.07], [2.1, 3.13, 7.01], [8.86, 5.6, 6.9], [7.39, 1.2, 7.09], [8.52, 8.65, 8.27], [4.45, 6.7, 8.29], [2.08, 6.52, 8.41], [8.79, 2.3, 8.56], [7.77, 4.33, 8.52], [7.7, 17.49, 8.59], [6.69, 6.4, 8.69], [4.06, 2.18, 8.93], [1.71, 2.02, 8.87], [6.86, 0.11, 8.93], [7.95, 7.49, 10.29], [6.68, 3.29, 10.33], [4.11, 5.67, 10.31], [8.81, 5.33, 10.42], [1.74, 5.74, 10.5], [7.92, 1.39, 10.5], [2.07, 3.52, 10.57], [10.11, 7.92, 10.65], [0.86, 0.79, 10.67], [4.46, 3.44, 10.73], [3.95, 8.74, 12.02], [7.54, 4.51, 12.1], [6.93, 6.8, 12.11], [3.83, 1.87, 12.24], [4.64, 6.56, 12.34], [1.55, 2.19, 12.34], [8.54, 2.5, 12.43], [2.35, 6.32, 12.56], [1.74, 8.61, 12.57], [5.33, 4.38, 12.66], [7.93, 0.96, 13.99], [2.24, 3.55, 14.06], [8.43, 5.19, 14.08], [1.01, 0.88, 14.16], [7.54, 7.38, 14.23], [4.45, 3.01, 14.23], [9.77, 7.81, 14.3], [5.18, 7.49, 14.38], [5.7, 1.11, 14.4], [1.35, 5.61, 14.47], [5.45, 4.3, 15.81], [1.35, 2.32, 15.89], [8.27, 2.14, 15.9], [2.6, 6.7, 16.03], [4.64, 0.0, 16.12], [7.73, 4.38, 16.12], [3.58, 2.05, 16.22], [7.2, 6.61, 16.35], [4.83, 6.43, 16.36], [10.02, 4.45, 16.44], [4.83, 3.14, 17.78], [9.77, 7.64, 17.85], [1.01, 1.26, 17.87], [5.7, 0.94, 17.95], [7.93, 1.37, 18.02], [1.74, 5.74, 18.02], [5.18, 7.87, 18.09], [7.04, 3.56, 18.17], [3.95, 5.2, 18.19], [7.54, 7.79, 18.26], [0.87, 4.36, 19.53], [4.4, 0.12, 19.63], [3.79, 2.41, 19.61], [6.95, 6.23, 19.78], [1.55, 2.16, 19.86], [4.65, 6.57, 19.85], [2.38, 6.9, 19.93], [8.55, 1.98, 20.09], [7.98, 4.23, 20.06], [5.28, 17.48, 20.19], [1.82, 5.36, 21.49], [5.36, 7.92, 21.58], [5.27, 0.9, 21.55], [4.15, 5.26, 21.61], [4.46, 3.06, 21.69], [7.55, 7.35, 21.74], [6.72, 3.46, 21.84], [2.08, 3.13, 21.87], [8.86, 5.44, 21.89], [7.5, 1.23, 21.95], [8.51, 8.63, 23.33], [4.47, 6.75, 23.32], [2.23, 6.61, 23.19], [8.8, 2.25, 23.49], [7.86, 4.39, 23.44], [4.6, 0.07, 23.52], [6.74, 6.27, 23.59], [4.03, 2.4, 23.73], [1.79, 2.07, 23.71], [6.8, 0.17, 23.8], [7.96, 13.94, 6.74], [11.69, 16.87, 6.71], [2.13, 9.62, 6.67], [10.16, 13.95, 6.79], [10.63, 11.72, 6.93], [4.4, 16.09, 6.94], [3.48, 12.05, 7.07], [8.28, 11.88, 7.01], [5.77, 14.35, 6.9], [4.29, 9.95, 7.09], [5.42, 17.4, 8.27], [10.64, 15.45, 8.29], [8.27, 15.27, 8.41], [5.7, 11.05, 8.56], [4.68, 13.08, 8.52], [10.8, 8.74, 8.59], [3.59, 15.15, 8.69], [10.24, 10.93, 8.93], [7.89, 10.77, 8.87], [3.77, 8.86, 8.93], [4.85, 16.24, 10.29], [3.59, 12.04, 10.33], [10.3, 14.42, 10.31], [5.71, 14.08, 10.42], [7.93, 14.49, 10.5], [4.83, 10.14, 10.5], [8.26, 12.27, 10.57], [7.02, 16.67, 10.65], [7.05, 9.54, 10.67], [10.64, 12.19, 10.73], [10.14, 17.49, 12.02], [4.45, 13.26, 12.1], [3.83, 15.55, 12.11], [10.02, 10.62, 12.24], [10.83, 15.31, 12.34], [7.73, 10.94, 12.34], [5.45, 11.25, 12.43], [8.54, 15.07, 12.56], [7.93, 17.36, 12.57], [11.52, 13.13, 12.66], [4.83, 9.71, 13.99], [8.43, 12.3, 14.06], [5.33, 13.94, 14.08], [7.2, 9.63, 14.16], [4.45, 16.13, 14.23], [10.63, 11.76, 14.23], [6.68, 16.56, 14.3], [11.36, 16.24, 14.38], [2.6, 9.86, 14.4], [7.54, 14.36, 14.47], [2.35, 13.05, 15.81], [7.54, 11.07, 15.89], [5.18, 10.89, 15.9], [8.79, 15.45, 16.03], [10.83, 8.75, 16.12], [4.64, 13.13, 16.12], [9.77, 10.8, 16.22], [4.1, 15.36, 16.35], [11.02, 15.18, 16.36], [6.93, 13.2, 16.44], [11.02, 11.89, 17.78], [6.68, 16.39, 17.85], [7.2, 10.02, 17.87], [2.6, 9.69, 17.95], [4.83, 10.12, 18.02], [7.93, 14.49, 18.02], [11.36, 16.62, 18.09], [3.95, 12.31, 18.17], [10.14, 13.95, 18.19], [4.45, 16.54, 18.26], [7.04, 13.13, 19.57], [10.63, 8.9, 19.63], [10.02, 11.18, 19.66], [3.82, 14.98, 19.82], [7.74, 10.95, 19.86], [10.82, 15.29, 19.88], [8.54, 15.64, 19.94], [5.47, 10.72, 20.1], [4.84, 13.0, 20.11], [8.41, 8.77, 20.2], [7.93, 14.12, 21.53], [11.44, 16.68, 21.6], [2.25, 9.59, 21.56], [10.23, 13.98, 21.66], [10.64, 11.76, 21.79], [4.38, 16.11, 21.87], [3.6, 12.15, 21.86], [8.28, 11.82, 21.91], [5.68, 14.19, 21.96], [4.48, 9.99, 21.99], [2.31, 0.1, 23.18], [10.51, 15.55, 23.34], [8.26, 15.52, 23.15], [5.75, 11.07, 23.55], [4.62, 13.15, 23.53], [1.63, 8.67, 23.5], [3.32, 14.86, 23.5], [10.23, 10.83, 23.82], [7.98, 10.71, 23.73], [3.86, 8.81, 23.82], [6.26, 12.37, 44.27], [9.01, 13.33, 44.53], [9.02, 13.35, 41.61], [6.26, 12.36, 41.48], [6.26, 12.36, 38.57], [9.01, 13.33, 38.57], [9.01, 13.33, 35.59], [6.26, 12.36, 35.59], [6.26, 12.36, 32.6], [9.01, 13.33, 32.6], [9.07, 13.3, 29.83], [6.29, 12.34, 29.66], [6.5, 12.45, 26.97], [9.04, 13.23, 25.9], [7.98, 16.26, 44.27], [10.73, 17.22, 44.53], [10.74, 17.24, 41.61], [7.98, 16.25, 41.48], [7.98, 16.25, 38.57], [10.73, 17.22, 38.57], [10.73, 17.22, 35.59], [7.98, 16.25, 35.59], [7.98, 16.25, 32.6], [10.73, 17.22, 32.6], [10.73, 17.48, 29.65], [8.04, 16.05, 29.69], [8.22, 15.94, 26.96], [10.94, 16.76, 26.79], [11.76, 14.31, 44.27], [5.23, 15.28, 44.53], [5.24, 15.29, 41.61], [11.76, 14.31, 41.48], [11.76, 14.31, 38.57], [5.23, 15.28, 38.57], [5.23, 15.28, 35.59], [11.76, 14.31, 35.59], [11.76, 14.31, 32.6], [5.23, 15.28, 32.6], [5.19, 15.55, 29.84], [2.59, 14.2, 29.68], [3.16, 14.54, 27.0], [5.69, 14.99, 26.05], [6.6, 2.65, 44.27], [9.35, 3.61, 44.53], [9.36, 3.62, 41.61], [6.61, 2.64, 41.48], [6.6, 2.64, 38.57], [9.35, 3.61, 38.57], [9.35, 3.61, 35.59], [6.6, 2.64, 35.59], [6.6, 2.64, 32.6], [9.35, 3.61, 32.6], [9.22, 3.72, 29.79], [6.59, 2.65, 29.54], [4.52, 3.05, 25.31], [9.79, 4.04, 26.04], [1.1, 0.7, 44.27], [3.85, 1.66, 44.53], [3.86, 1.68, 41.61], [1.11, 0.7, 41.48], [1.1, 0.69, 38.57], [3.85, 1.67, 38.57], [3.85, 1.67, 35.59], [1.1, 0.69, 35.59], [1.1, 0.69, 32.6], [3.85, 1.67, 32.6], [3.81, 1.8, 29.6], [1.12, 0.7, 29.69], [7.97, 1.13, 24.82], [3.82, 1.0, 26.71], [8.32, 6.54, 44.27], [1.79, 7.5, 44.53], [1.8, 7.51, 41.61], [8.33, 6.53, 41.48], [8.32, 6.53, 38.57], [1.79, 7.5, 38.57], [1.79, 7.5, 35.59], [8.32, 6.53, 35.59], [8.32, 6.53, 32.6], [1.79, 7.5, 32.6], [1.6, 7.9, 29.66], [8.29, 6.54, 29.58], [7.7, 7.53, 24.68], [1.48, 8.14, 26.59], [2.82, 4.59, 44.27], [5.57, 5.55, 44.53], [5.58, 5.57, 41.61], [2.83, 4.58, 41.48], [2.82, 4.58, 38.57], [5.57, 5.56, 38.57], [5.57, 5.56, 35.59], [2.82, 4.58, 35.59], [2.82, 4.58, 32.6], [5.57, 5.56, 32.6], [5.53, 5.71, 29.74], [2.77, 4.56, 29.61], [2.47, 5.67, 27.08], [5.07, 5.46, 26.27], [10.04, 10.42, 44.27], [3.51, 11.39, 44.53], [3.52, 11.4, 41.61], [10.05, 10.42, 41.48], [10.04, 10.42, 38.57], [3.51, 11.39, 38.57], [3.51, 11.39, 35.59], [10.04, 10.42, 35.59], [10.04, 10.42, 32.6], [3.51, 11.39, 32.6], [3.52, 11.29, 29.76], [9.98, 10.57, 29.65], [10.53, 10.97, 25.65], [3.62, 11.8, 26.49], [4.54, 8.48, 44.27], [7.29, 9.44, 44.53], [7.3, 9.46, 41.61], [4.55, 8.47, 41.48], [4.54, 8.47, 38.57], [7.29, 9.44, 38.57], [7.29, 9.44, 35.59], [4.54, 8.47, 35.59], [4.54, 8.47, 32.6], [7.29, 9.44, 32.6], [7.26, 9.34, 29.68], [4.47, 8.47, 29.62], [4.87, 9.93, 24.88], [7.05, 9.56, 26.58]], "relaxed_positions_A": [[1.77, 5.19, 6.74], [5.5, 8.12, 6.71], [5.23, 0.87, 6.67], [3.97, 5.2, 6.79], [4.45, 2.97, 6.93], [7.5, 7.34, 6.94], [6.57, 3.3, 7.07], [2.1, 3.13, 7.01], [8.86, 5.6, 6.9], [7.39, 1.2, 7.09], [8.52, 8.65, 8.27], [4.45, 6.7, 8.29], [2.08, 6.52, 8.41], [8.79, 2.3, 8.56], [7.77, 4.33, 8.52], [7.7, 17.49, 8.59], [6.69, 6.4, 8.69], [4.06, 2.18, 8.93], [1.71, 2.02, 8.87], [6.86, 0.11, 8.93], [7.95, 7.49, 10.29], [6.68, 3.29, 10.33], [4.11, 5.67, 10.31], [8.81, 5.33, 10.42], [1.74, 5.74, 10.5], [7.92, 1.39, 10.5], [2.07, 3.52, 10.57], [10.11, 7.92, 10.65], [0.86, 0.79, 10.67], [4.46, 3.44, 10.73], [3.95, 8.74, 12.02], [7.54, 4.51, 12.1], [6.93, 6.8, 12.11], [3.83, 1.87, 12.24], [4.64, 6.56, 12.34], [1.55, 2.19, 12.34], [8.54, 2.5, 12.43], [2.35, 6.32, 12.56], [1.74, 8.61, 12.57], [5.33, 4.38, 12.66], [7.93, 0.96, 13.99], [2.24, 3.55, 14.06], [8.43, 5.19, 14.08], [1.01, 0.88, 14.16], [7.54, 7.38, 14.23], [4.45, 3.01, 14.23], [9.77, 7.81, 14.3], [5.18, 7.49, 14.38], [5.7, 1.11, 14.4], [1.35, 5.61, 14.47], [5.45, 4.3, 15.81], [1.35, 2.32, 15.89], [8.27, 2.14, 15.9], [2.6, 6.7, 16.03], [4.64, 0.0, 16.12], [7.73, 4.38, 16.12], [3.58, 2.05, 16.22], [7.2, 6.61, 16.35], [4.83, 6.43, 16.36], [10.02, 4.45, 16.44], [4.83, 3.14, 17.78], [9.77, 7.64, 17.85], [1.01, 1.26, 17.87], [5.7, 0.94, 17.95], [7.93, 1.37, 18.02], [1.74, 5.74, 18.02], [5.18, 7.87, 18.09], [7.04, 3.56, 18.17], [3.95, 5.2, 18.19], [7.54, 7.79, 18.26], [0.86, 4.36, 19.57], [4.41, 0.13, 19.67], [3.8, 2.42, 19.66], [6.95, 6.25, 19.82], [1.54, 2.15, 19.91], [4.65, 6.57, 19.9], [2.38, 6.9, 19.98], [8.53, 1.96, 20.12], [7.96, 4.23, 20.11], [5.3, 17.48, 20.23], [1.81, 5.36, 21.55], [5.36, 7.9, 21.67], [5.26, 0.87, 21.65], [4.15, 5.27, 21.69], [4.45, 3.06, 21.77], [7.56, 7.37, 21.81], [6.72, 3.47, 21.92], [2.07, 3.12, 21.95], [8.84, 5.44, 21.97], [7.5, 1.23, 22.04], [8.51, 8.66, 23.43], [4.49, 6.73, 23.45], [2.22, 6.57, 23.32], [8.78, 2.25, 23.6], [7.85, 4.4, 23.56], [4.58, 0.07, 23.63], [6.76, 6.32, 23.71], [4.04, 2.43, 23.84], [1.77, 2.09, 23.85], [6.81, 0.18, 23.92], [7.96, 13.94, 6.74], [11.69, 16.87, 6.71], [2.13, 9.62, 6.67], [10.16, 13.95, 6.79], [10.63, 11.72, 6.93], [4.4, 16.09, 6.94], [3.48, 12.05, 7.07], [8.28, 11.88, 7.01], [5.77, 14.35, 6.9], [4.29, 9.95, 7.09], [5.42, 17.4, 8.27], [10.64, 15.45, 8.29], [8.27, 15.27, 8.41], [5.7, 11.05, 8.56], [4.68, 13.08, 8.52], [10.8, 8.74, 8.59], [3.59, 15.15, 8.69], [10.24, 10.93, 8.93], [7.89, 10.77, 8.87], [3.77, 8.86, 8.93], [4.85, 16.24, 10.29], [3.59, 12.04, 10.33], [10.3, 14.42, 10.31], [5.71, 14.08, 10.42], [7.93, 14.49, 10.5], [4.83, 10.14, 10.5], [8.26, 12.27, 10.57], [7.02, 16.67, 10.65], [7.05, 9.54, 10.67], [10.64, 12.19, 10.73], [10.14, 17.49, 12.02], [4.45, 13.26, 12.1], [3.83, 15.55, 12.11], [10.02, 10.62, 12.24], [10.83, 15.31, 12.34], [7.73, 10.94, 12.34], [5.45, 11.25, 12.43], [8.54, 15.07, 12.56], [7.93, 17.36, 12.57], [11.52, 13.13, 12.66], [4.83, 9.71, 13.99], [8.43, 12.3, 14.06], [5.33, 13.94, 14.08], [7.2, 9.63, 14.16], [4.45, 16.13, 14.23], [10.63, 11.76, 14.23], [6.68, 16.56, 14.3], [11.36, 16.24, 14.38], [2.6, 9.86, 14.4], [7.54, 14.36, 14.47], [2.35, 13.05, 15.81], [7.54, 11.07, 15.89], [5.18, 10.89, 15.9], [8.79, 15.45, 16.03], [10.83, 8.75, 16.12], [4.64, 13.13, 16.12], [9.77, 10.8, 16.22], [4.1, 15.36, 16.35], [11.02, 15.18, 16.36], [6.93, 13.2, 16.44], [11.02, 11.89, 17.78], [6.68, 16.39, 17.85], [7.2, 10.02, 17.87], [2.6, 9.69, 17.95], [4.83, 10.12, 18.02], [7.93, 14.49, 18.02], [11.36, 16.62, 18.09], [3.95, 12.31, 18.17], [10.14, 13.95, 18.19], [4.45, 16.54, 18.26], [7.02, 13.13, 19.6], [10.64, 8.9, 19.67], [10.04, 11.19, 19.71], [3.82, 15.0, 19.86], [7.75, 10.95, 19.9], [10.82, 15.3, 19.92], [8.54, 15.63, 19.98], [5.46, 10.7, 20.14], [4.83, 12.99, 20.15], [8.43, 8.77, 20.24], [7.93, 14.12, 21.59], [11.44, 16.66, 21.69], [2.26, 9.57, 21.65], [10.24, 13.99, 21.73], [10.64, 11.77, 21.87], [4.38, 16.11, 21.94], [3.62, 12.16, 21.94], [8.28, 11.82, 21.98], [5.67, 14.19, 22.03], [4.49, 9.98, 22.08], [2.29, 0.12, 23.26], [10.51, 15.55, 23.45], [8.24, 15.49, 23.26], [5.74, 11.06, 23.67], [4.65, 13.16, 23.64], [1.63, 8.67, 23.61], [3.33, 14.86, 23.62], [10.27, 10.88, 23.93], [8.0, 10.74, 23.86], [3.87, 8.81, 23.95], [6.26, 12.37, 44.41], [9.01, 13.34, 44.67], [9.02, 13.35, 41.75], [6.27, 12.37, 41.62], [6.26, 12.37, 38.71], [9.01, 13.34, 38.71], [9.01, 13.34, 35.73], [6.26, 12.37, 35.73], [6.26, 12.37, 32.75], [9.01, 13.34, 32.75], [9.08, 13.3, 29.95], [6.3, 12.34, 29.78], [6.48, 12.43, 27.08], [9.05, 13.24, 26.04], [7.98, 16.26, 44.41], [10.73, 17.22, 44.67], [10.74, 17.24, 41.75], [7.99, 16.26, 41.62], [7.98, 16.25, 38.71], [10.73, 17.23, 38.71], [10.73, 17.23, 35.73], [7.98, 16.25, 35.73], [7.98, 16.25, 32.75], [10.73, 17.23, 32.75], [10.74, 17.47, 29.75], [8.05, 16.05, 29.8], [8.24, 15.98, 27.07], [10.97, 16.81, 26.9], [11.76, 14.32, 44.41], [5.23, 15.28, 44.67], [5.24, 15.3, 41.75], [11.77, 14.31, 41.62], [11.76, 14.31, 38.71], [5.23, 15.28, 38.71], [5.23, 15.28, 35.73], [11.76, 14.31, 35.73], [11.76, 14.31, 32.75], [5.23, 15.28, 32.75], [5.2, 15.52, 29.93], [2.6, 14.2, 29.78], [3.11, 14.52, 27.04], [5.69, 15.0, 26.22], [6.6, 2.65, 44.41], [9.35, 3.61, 44.67], [9.37, 3.63, 41.75], [6.61, 2.64, 41.62], [6.6, 2.64, 38.71], [9.35, 3.62, 38.71], [9.35, 3.62, 35.73], [6.6, 2.64, 35.73], [6.6, 2.64, 32.75], [9.35, 3.62, 32.75], [9.24, 3.73, 29.87], [6.6, 2.66, 29.67], [4.55, 3.06, 25.42], [9.75, 4.04, 26.21], [1.1, 0.71, 44.41], [3.85, 1.67, 44.67], [3.87, 1.68, 41.75], [1.11, 0.7, 41.62], [1.1, 0.7, 38.71], [3.85, 1.67, 38.71], [3.85, 1.67, 35.73], [1.1, 0.7, 35.73], [1.1, 0.7, 32.75], [3.85, 1.67, 32.75], [3.79, 1.83, 29.69], [1.13, 0.7, 29.83], [7.95, 1.16, 24.93], [3.81, 1.04, 26.84], [8.32, 6.54, 44.41], [1.79, 7.5, 44.67], [1.8, 7.52, 41.75], [8.33, 6.53, 41.62], [8.32, 6.53, 38.71], [1.79, 7.5, 38.71], [1.79, 7.5, 35.73], [8.32, 6.53, 35.73], [8.32, 6.53, 32.75], [1.79, 7.5, 32.75], [1.61, 7.87, 29.78], [8.28, 6.54, 29.72], [7.71, 7.56, 24.78], [1.47, 8.13, 26.72], [2.82, 4.6, 44.41], [5.57, 5.56, 44.67], [5.58, 5.57, 41.75], [2.83, 4.59, 41.62], [2.82, 4.59, 38.71], [5.57, 5.56, 38.71], [5.57, 5.56, 35.73], [2.82, 4.59, 35.73], [2.82, 4.59, 32.75], [5.57, 5.56, 32.75], [5.54, 5.67, 29.81], [2.76, 4.59, 29.72], [2.47, 5.65, 27.12], [5.11, 5.43, 26.42], [10.04, 10.43, 44.41], [3.51, 11.39, 44.67], [3.52, 11.41, 41.75], [10.05, 10.42, 41.62], [10.04, 10.42, 38.71], [3.51, 11.39, 38.71], [3.51, 11.39, 35.73], [10.04, 10.42, 35.73], [10.04, 10.42, 32.75], [3.51, 11.39, 32.75], [3.51, 11.3, 29.84], [9.98, 10.56, 29.79], [10.59, 11.04, 25.72], [3.64, 11.77, 26.64], [4.54, 8.48, 44.41], [7.29, 9.45, 44.67], [7.3, 9.46, 41.75], [4.55, 8.48, 41.62], [4.54, 8.48, 38.71], [7.29, 9.45, 38.71], [7.29, 9.45, 35.73], [4.54, 8.48, 35.73], [4.54, 8.48, 32.75], [7.29, 9.45, 32.75], [7.25, 9.35, 29.77], [4.47, 8.48, 29.76], [4.89, 9.93, 24.99], [7.03, 9.52, 26.71]], "largest_force_eV_per_A": 0.035}, "notes_on_the_results": {"warnings": ["The joined cell has rearranged, moving an atom of Li in LiI by 3.1 Å, and another search could end elsewhere.", "The crystals have begun to react or mix, and the values include that. These atoms have lost at least half of their shortest bonds to their own crystal, and are bonded to the other: 3 Li of LiI (from I to O)."]}, "run_times": ["structure search with the learned potential PET-MAD and D3 (326 atoms): 772 s on 16 vCPUs (AMD EPYC).", "r²SCAN+rVV10 potentials and edges of a bulk crystal in our DFT code (40 atoms): 15 s on 16 vCPUs (AMD EPYC).", "HSE06 band edges of a bulk crystal in our DFT code (40 atoms): 206 s on 60 vCPUs (AMD EPYC).", "r²SCAN+rVV10 potentials and edges of a bulk crystal in our DFT code (2 atoms): 4 s on 16 vCPUs (AMD EPYC).", "HSE06 band edges of a bulk crystal in our DFT code (2 atoms): 6 s on 16 vCPUs (AMD EPYC).", "r²SCAN+rVV10 relaxation of a slab in our DFT code, 2 runs (326 atoms): 3,485 to 4,545 s each on 60 vCPUs (Intel Xeon).", "r²SCAN+rVV10 single point of a slab in our DFT code, 2 runs (326 atoms): 1,001 to 1,040 s each on 60 vCPUs (Intel Xeon).", "r²SCAN+rVV10 relaxation of a slab in our DFT code, 2 runs (200 atoms): 2,170 to 2,251 s each on 16 vCPUs (Intel Xeon).", "r²SCAN+rVV10 single point of a slab in our DFT code, 2 runs (200 atoms): 799 to 2,100 s each on 16 vCPUs (Intel Xeon).", "r²SCAN+rVV10 relaxation of a slab in our DFT code (126 atoms): 106 s on 16 vCPUs (Intel Xeon).", "r²SCAN+rVV10 single point of a slab in our DFT code (126 atoms): 118 s on 16 vCPUs (Intel Xeon)."]}